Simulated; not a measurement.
{"material": "I4/mcm Hf₂Si(101) on P4₃2₁2 ZnP₂(001)", "family": "metals on semiconductors and insulators", "design": {"substrate": "ZnP2", "film": "Hf2Si", "fit": 1}, "method": "One abrupt interface between two stoichiometric slabs in vacuum, at 0 K, with the film strained to the substrate. Indices are on the axes of each space group's standard setting. Each crystal was relaxed beforehand in r²SCAN+rVV10 in VASP. The learned potential PET-MAD ranked its faces and endings, and with D3 chose the arrangement, and but for magnetic metals and some other magnets set the film's thinning and inner displacements and each slab's far face, which DFT holds as they are. r²SCAN+rVV10 in our DFT code (PAW, 480 eV, dipole correction) relaxed up to 6 Å on each side of the interface, and the same atoms of each slab alone, for up to three pairs of endings. The values are those of the pair with the highest work of separation less the cost of its two cuts, which is the potential's less what the bare slabs gain in DFT. Band edges are those of the unstrained bulk crystals in HSE06, plus any spin–orbit shift from r²SCAN in VASP, lined up by the atoms' potentials in each slab's middle, and followed to the interface along any field there.", "check_against_measurements": {"summary": "The barriers were compared with published measurements on 249 pairs, whatever face was measured and with a pair's two barriers related by its measured gap, and were 0.45 eV off for electrons and 0.53 for holes (root mean square), with the largest misses on wide gaps. Their differences between two substrates under one metal beat predicting none, though for electrons only narrowly without the gaps of over 5 eV, but those between two metals on one substrate didn't: they were 0.44 eV off against 0.38, though 70% of those measured at 0.2 eV or more had the right sign. The works were compared with those of 62 pairs, mostly from liquid drops on ceramics or glass and then raised by 28% (the median by which the solid metals' calculated surface energies exceed their liquids' measured surface tensions), and were 0.76 J/m² too high on average, most of all on nitrides, SiC and diamond, and their differences were worse than predicting none (1.04 against 0.54 J/m²). The dipole is unchecked. Where two metals' barriers were calculated to differ by 0.65 eV or more, the measured difference was typically a third of that, so a ranking of metals is the calculation's, and may not hold in real contacts. The 25 electron barriers that were calculated at 0.6 eV or less, with 1.5 eV or more for holes, were 0.5 eV too low on average. About a fifth of the library was added after this comparison: most of its magnets, ordered alloys and semimetals, every crystal of over 24 atoms, and those with Pr, Nd or a noble gas. Eleven electron barriers with those metals, seven of them Cr's, were then 0.77 eV off, or 0.43 without Cr on BN, which was 2.2 eV too low. Three more were stopped unfinished.", "properties": {"electron barrier": {"bar": "missed, with an error in a change of substrate of 0.63 eV, against a bar of 0.40 and 1.31 for predicting no change", "least_change_taken_as_resolved": "0.65 eV"}, "hole barrier": {"bar": "missed, with an error in a change of substrate of 0.80 eV, against a bar of 0.40 and 1.71 for predicting no change", "least_change_taken_as_resolved": "0.8 eV"}}, "failed": {"a barrier's change between two metals on one substrate": "an error of 0.44 eV, against a bar of 0.40 and 0.38 for predicting no change", "work of separation": "an error in a change of 1.04 J/m², against a bar of 0.45 and 0.54 for predicting no change"}}, "known_limit": "Against measurements of liquid metals on crystals with a gap, this method's works of separation did worse than predicting no change. They are those of ideal, clean faces, and can be many times the measured ones, above all on diamond, SiC and nitrides.", "warnings": ["Nothing tests how far the two crystals would react in time, or whether this interface could be grown. Other faces, endings or oxygen contents can give very different values."], "caution": "Some of these results are doubtful; see the notes after them.", "substrate": {"formula": "ZnP2", "space_group": "P4_32_12", "lattice_lengths_A": [5.037, 5.037, 18.366], "face": "(001)", "cells_in_the_ending": 1, "outer_planes_before_relaxing": "ZnP, P₂ at 1.4 Å, ZnP at 2.7 Å", "on_the_relaxed_bare_face": "each element's outermost atom lies at a depth of 0.0 Å for P and 0.4 Å for Zn", "hse06_gap_eV": 2.12, "r2scan_rvv10_gap_without_spin_orbit_coupling_eV": 1.59, "spin_orbit_coupling_included": true, "bare_ionisation_energy_eV": 5.39, "bare_electron_affinity_eV": 3.26}, "film": {"formula": "Hf2Si", "space_group": "I4/mcm", "lattice_lengths_A": [6.538, 6.538, 5.157], "face": "(101)", "cells_in_the_ending": 1, "outer_planes_before_relaxing": "Hf, Si at 0.4 Å, Hf at 0.8 Å, Hf at 2.0 Å", "on_the_relaxed_bare_face": "each element's outermost atom lies at a depth of 0.0 Å for Hf and 0.2 Å for Si", "note": "The lattice lengths are the unstrained crystal's, and the bare levels the strained film's.", "bare_work_function_eV": 3.43}, "fit": "4 cells of Hf₂Si(101) on 4 of ZnP₂(001), with [1-1-1] along [100], in 101.5 Å² and 168 atoms; the film is strained by −1.9% and −5.0% in the plane and +1.8% along its normal", "values": {"electron_barrier_eV": 1.05, "hole_barrier_eV": 1.08, "work_of_separation_J_per_m2": 2.22, "shortest_distance_across_A": 2.37, "interface_dipole_eV": -0.88}, "standard_errors": {}, "definitions": {"electron_barrier_eV": "The substrate's conduction edge less the Fermi level.", "hole_barrier_eV": "The Fermi level less the substrate's valence edge.", "work_of_separation_J_per_m2": "The energy to part the interface into two relaxed slabs, with the film still strained.", "shortest_distance_across_A": "The shortest distance between an atom of the substrate and one of the film.", "interface_dipole_eV": "How far joining raises the film's levels against the substrate's, from where a common vacuum level puts them."}, "search": ["the learned potential PET-MAD, with D3's dispersion, relaxed 32 placings, and has a work of separation of 2.42 J/m² for this one", "ZnP₂ ends, before relaxing and in one cell of its face, in ZnP, P₂ at 1.4 Å, ZnP at 2.7 Å", "Hf₂Si ends, before relaxing and in one cell of its face, in Hf, Si at 0.4 Å, Hf at 0.8 Å, Hf at 2.0 Å"], "other_endings": [], "bonding": "shortest distance across 2.37 Å (Si–P, the film's atom first); contacts within 1.17 times their covalent radii and 0.7 Å of both atoms' shortest: Si–P 1.0 per nm² at 2.37 Å, Si–Zn 3.0 per nm² at 2.44–2.56 Å, Hf–P 12.8 per nm² at 2.54–3.05 Å, Hf–Zn 9.9 per nm² at 2.78–3.08 Å", "structure": {"cell_A": [[5.037, 0.0, 0.0], [0.0, 20.146, 0.0], [0.0, 0.0, 43.2]], "symbols": "Zn P P P P Zn Zn P P P P Zn Zn P P P P Zn Zn P P P P Zn Zn P P P P Zn Zn P P P P Zn Zn P P P P Zn Zn P P P P Zn Zn P P P P Zn Zn P P P P Zn Zn P P P P Zn Zn P P P P Zn Zn P P P P Zn Zn P P P P Zn Zn P P P P Zn Zn P P P P Zn Hf Si Hf Hf Si Hf Hf Si Hf Hf Si Hf Hf Si Hf Hf Si Hf Hf Si Hf Hf Si Hf Hf Si Hf Hf Si Hf Hf Si Hf Hf Si Hf Hf Si Hf Hf Si Hf Hf Si Hf Hf Si Hf Hf Si Hf Hf Si Hf Hf Si Hf Hf Si Hf Hf Si Hf Hf Si Hf Hf Si Hf Hf Si Hf", "substrate_atoms": 96, "positions_from_the_learned_potential_A": [[2.03, 4.4, 7.55], [3.63, 1.01, 7.14], [2.63, 2.39, 8.49], [0.03, 0.04, 8.54], [0.97, 1.59, 9.74], [4.34, 3.27, 9.88], [1.74, 0.68, 11.74], [3.43, 4.04, 11.89], [5.0, 4.94, 13.08], [2.56, 2.42, 13.12], [4.12, 1.52, 14.31], [0.77, 3.2, 14.47], [3.2, 0.77, 16.33], [1.52, 4.12, 16.48], [2.42, 2.56, 17.68], [4.94, 5.0, 17.71], [4.05, 3.4, 18.87], [0.69, 1.74, 19.02], [3.21, 4.31, 20.82], [1.68, 0.91, 20.92], [0.13, 20.14, 22.1], [2.51, 2.49, 22.2], [0.89, 3.39, 23.38], [4.32, 1.66, 23.42], [2.03, 9.44, 7.55], [3.63, 6.05, 7.14], [2.63, 7.43, 8.49], [0.03, 5.07, 8.54], [0.97, 6.63, 9.74], [4.34, 8.3, 9.88], [1.74, 5.72, 11.74], [3.43, 9.07, 11.89], [5.0, 9.98, 13.08], [2.56, 7.46, 13.12], [4.12, 6.56, 14.31], [0.77, 8.24, 14.47], [3.2, 5.81, 16.33], [1.52, 9.16, 16.48], [2.42, 7.6, 17.68], [4.94, 10.03, 17.71], [4.04, 8.49, 18.94], [0.68, 6.8, 19.08], [3.3, 9.39, 21.03], [1.67, 6.08, 21.08], [0.09, 4.91, 22.01], [2.44, 7.69, 22.39], [0.7, 7.15, 24.78], [3.98, 6.33, 23.35], [2.03, 14.48, 7.55], [3.63, 11.08, 7.14], [2.63, 12.47, 8.49], [0.03, 10.11, 8.54], [0.97, 11.66, 9.74], [4.34, 13.34, 9.88], [1.74, 10.75, 11.74], [3.43, 14.11, 11.89], [5.0, 15.01, 13.08], [2.56, 12.5, 13.12], [4.12, 11.59, 14.31], [0.77, 13.27, 14.47], [3.2, 10.85, 16.33], [1.52, 14.2, 16.48], [2.42, 12.63, 17.68], [4.94, 15.07, 17.71], [4.03, 13.51, 18.93], [0.7, 11.8, 19.11], [3.18, 14.45, 20.93], [1.52, 11.01, 21.16], [5.01, 10.2, 22.46], [2.42, 12.66, 22.35], [0.64, 13.49, 23.15], [4.14, 11.95, 23.89], [2.03, 19.51, 7.55], [3.63, 16.12, 7.14], [2.63, 17.5, 8.49], [0.03, 15.15, 8.54], [0.97, 16.7, 9.74], [4.34, 18.38, 9.88], [1.74, 15.79, 11.74], [3.43, 19.15, 11.89], [5.0, 20.05, 13.08], [2.56, 17.53, 13.12], [4.12, 16.63, 14.31], [0.77, 18.31, 14.47], [3.2, 15.88, 16.33], [1.52, 19.23, 16.48], [2.42, 17.67, 17.68], [4.94, 20.1, 17.71], [4.08, 18.5, 18.85], [0.69, 16.83, 19.05], [3.36, 19.38, 20.82], [1.45, 16.09, 21.11], [4.85, 15.34, 22.36], [2.54, 17.66, 22.17], [1.3, 18.86, 23.47], [3.39, 17.25, 24.32], [4.22, 16.6, 36.06], [0.46, 0.69, 35.92], [1.72, 18.52, 35.35], [4.17, 19.12, 34.12], [0.46, 16.79, 33.69], [1.72, 0.88, 33.38], [1.75, 18.52, 32.04], [4.27, 17.72, 31.67], [4.36, 0.29, 31.3], [1.72, 0.88, 29.99], [3.06, 18.7, 29.61], [0.54, 17.9, 29.22], [4.34, 0.31, 27.95], [1.83, 19.67, 27.55], [3.19, 17.34, 27.18], [0.58, 18.01, 25.81], [0.57, 0.58, 25.58], [3.07, 19.99, 25.14], [0.44, 11.56, 36.06], [1.72, 15.8, 35.92], [2.98, 13.48, 35.35], [0.39, 14.08, 34.12], [1.72, 11.75, 33.69], [2.98, 15.99, 33.38], [3.01, 13.48, 32.04], [0.49, 12.68, 31.67], [0.58, 15.4, 31.3], [2.98, 15.98, 29.92], [4.33, 13.66, 29.56], [1.8, 12.87, 29.19], [0.58, 15.4, 27.87], [3.08, 14.58, 27.42], [4.46, 12.27, 27.09], [1.86, 12.92, 25.48], [1.91, 15.63, 25.47], [4.47, 14.77, 25.03], [1.7, 6.52, 36.06], [2.98, 10.76, 35.92], [4.24, 8.45, 35.35], [1.65, 9.04, 34.12], [2.98, 6.71, 33.69], [4.24, 10.95, 33.38], [4.27, 8.44, 32.04], [1.75, 7.65, 31.67], [1.84, 10.36, 31.3], [4.22, 10.97, 29.9], [0.55, 8.66, 29.64], [3.07, 7.88, 29.24], [1.81, 10.35, 27.86], [4.33, 9.56, 27.43], [0.67, 7.23, 27.38], [3.1, 7.82, 25.7], [3.06, 10.46, 25.46], [0.58, 9.67, 24.92], [2.96, 1.49, 36.06], [4.24, 5.73, 35.92], [0.46, 3.41, 35.35], [2.91, 4.01, 34.12], [4.23, 1.68, 33.69], [0.46, 5.91, 33.38], [0.49, 3.41, 32.04], [3.01, 2.61, 31.67], [3.1, 5.32, 31.3], [0.46, 5.92, 30.03], [1.81, 3.59, 29.64], [4.33, 2.81, 29.26], [3.11, 5.34, 28.04], [0.6, 4.55, 27.63], [1.95, 2.23, 27.24], [4.41, 2.9, 25.87], [4.35, 5.5, 25.7], [1.87, 4.83, 25.26]], "relaxed_positions_A": [[2.03, 4.4, 7.55], [3.63, 1.01, 7.14], [2.63, 2.39, 8.49], [0.03, 0.04, 8.54], [0.97, 1.59, 9.74], [4.34, 3.27, 9.88], [1.74, 0.68, 11.74], [3.43, 4.04, 11.89], [5.0, 4.94, 13.08], [2.56, 2.42, 13.12], [4.12, 1.52, 14.31], [0.77, 3.2, 14.47], [3.2, 0.77, 16.33], [1.52, 4.12, 16.48], [2.42, 2.56, 17.68], [4.94, 5.0, 17.71], [4.05, 3.4, 18.87], [0.69, 1.74, 19.02], [3.19, 4.3, 20.81], [1.66, 0.92, 20.94], [0.12, 20.14, 22.13], [2.5, 2.5, 22.2], [0.87, 3.4, 23.35], [4.31, 1.68, 23.46], [2.03, 9.44, 7.55], [3.63, 6.05, 7.14], [2.63, 7.43, 8.49], [0.03, 5.07, 8.54], [0.97, 6.63, 9.74], [4.34, 8.3, 9.88], [1.74, 5.72, 11.74], [3.43, 9.07, 11.89], [5.0, 9.98, 13.08], [2.56, 7.46, 13.12], [4.12, 6.56, 14.31], [0.77, 8.24, 14.47], [3.2, 5.81, 16.33], [1.52, 9.16, 16.48], [2.42, 7.6, 17.68], [4.94, 10.03, 17.71], [4.03, 8.49, 18.95], [0.68, 6.8, 19.07], [3.29, 9.39, 21.04], [1.65, 6.08, 21.08], [0.04, 4.95, 22.03], [2.38, 7.69, 22.37], [0.73, 7.16, 24.84], [3.99, 6.44, 23.38], [2.03, 14.48, 7.55], [3.63, 11.08, 7.14], [2.63, 12.47, 8.49], [0.03, 10.11, 8.54], [0.97, 11.66, 9.74], [4.34, 13.34, 9.88], [1.74, 10.75, 11.74], [3.43, 14.11, 11.89], [5.0, 15.01, 13.08], [2.56, 12.5, 13.12], [4.12, 11.59, 14.31], [0.77, 13.27, 14.47], [3.2, 10.85, 16.33], [1.52, 14.2, 16.48], [2.42, 12.63, 17.68], [4.94, 15.07, 17.71], [4.03, 13.51, 18.93], [0.69, 11.81, 19.1], [3.19, 14.46, 20.93], [1.51, 11.01, 21.16], [5.01, 10.2, 22.48], [2.41, 12.65, 22.32], [0.67, 13.49, 23.22], [4.08, 11.96, 23.89], [2.03, 19.51, 7.55], [3.63, 16.12, 7.14], [2.63, 17.5, 8.49], [0.03, 15.15, 8.54], [0.97, 16.7, 9.74], [4.34, 18.38, 9.88], [1.74, 15.79, 11.74], [3.43, 19.15, 11.89], [5.0, 20.05, 13.08], [2.56, 17.53, 13.12], [4.12, 16.63, 14.31], [0.77, 18.31, 14.47], [3.2, 15.88, 16.33], [1.52, 19.23, 16.48], [2.42, 17.67, 17.68], [4.94, 20.1, 17.71], [4.07, 18.51, 18.86], [0.7, 16.83, 19.07], [3.34, 19.36, 20.85], [1.48, 16.11, 21.15], [4.89, 15.29, 22.38], [2.56, 17.67, 22.25], [1.27, 18.87, 23.52], [3.36, 17.24, 24.42], [4.25, 16.6, 36.12], [0.5, 0.69, 35.98], [1.76, 18.52, 35.41], [4.2, 19.12, 34.18], [0.49, 16.79, 33.75], [1.76, 0.88, 33.44], [1.79, 18.52, 32.1], [4.31, 17.72, 31.73], [4.4, 0.29, 31.36], [1.74, 0.89, 30.04], [3.08, 18.71, 29.68], [0.56, 17.92, 29.27], [4.35, 0.31, 28.0], [1.84, 19.68, 27.59], [3.21, 17.34, 27.25], [0.6, 17.99, 25.89], [0.58, 0.56, 25.65], [3.06, 19.98, 25.15], [0.48, 11.56, 36.12], [1.76, 15.8, 35.98], [3.01, 13.48, 35.41], [0.43, 14.08, 34.18], [1.75, 11.75, 33.75], [3.02, 15.99, 33.44], [3.05, 13.48, 32.1], [0.53, 12.68, 31.73], [0.62, 15.4, 31.36], [3.01, 15.99, 30.0], [4.34, 13.67, 29.62], [1.83, 12.88, 29.25], [0.6, 15.4, 27.94], [3.11, 14.61, 27.51], [4.46, 12.27, 27.17], [1.86, 12.92, 25.67], [1.93, 15.61, 25.54], [4.5, 14.75, 25.11], [1.74, 6.52, 36.12], [3.02, 10.76, 35.98], [4.27, 8.45, 35.41], [1.69, 9.04, 34.18], [3.01, 6.71, 33.75], [4.28, 10.95, 33.44], [4.31, 8.44, 32.1], [1.79, 7.65, 31.73], [1.88, 10.36, 31.36], [4.26, 10.98, 29.96], [0.57, 8.66, 29.7], [3.09, 7.89, 29.29], [1.81, 10.36, 27.94], [4.34, 9.58, 27.5], [0.67, 7.24, 27.43], [3.13, 7.82, 25.81], [3.03, 10.46, 25.52], [0.56, 9.69, 24.98], [3.0, 1.49, 36.12], [4.27, 5.73, 35.98], [0.5, 3.41, 35.41], [2.95, 4.01, 34.18], [4.27, 1.68, 33.75], [0.5, 5.92, 33.44], [0.53, 3.41, 32.1], [3.05, 2.61, 31.73], [3.14, 5.32, 31.36], [0.49, 5.94, 30.07], [1.82, 3.6, 29.7], [4.34, 2.83, 29.31], [3.12, 5.34, 28.08], [0.61, 4.55, 27.68], [1.96, 2.23, 27.31], [4.42, 2.88, 25.96], [4.35, 5.48, 25.72], [1.88, 4.81, 25.27]], "largest_force_eV_per_A": 0.027}, "notes_on_the_results": {"warnings": ["The joined cell has rearranged, moving an atom of P in ZnP₂ by 1.9 Å, and another search could end elsewhere.", "The crystals have begun to react or mix, and the values include that. These atoms have lost at least half of their shortest bonds to their own crystal, and are bonded to the other: 1 P of ZnP₂ (from P to Si)."]}, "run_times": ["structure search with the learned potential PET-MAD and D3 (168 atoms): 423 s on 16 vCPUs (AMD EPYC).", "r²SCAN+rVV10 potentials and edges of a bulk crystal in our DFT code (24 atoms): 7 s on 16 vCPUs (AMD EPYC).", "HSE06 band edges of a bulk crystal in our DFT code (24 atoms): 18 s on 60 vCPUs (AMD EPYC).", "r²SCAN+rVV10 relaxation of a slab in our DFT code, 3 runs (72 to 168 atoms): 163 to 1,414 s each on 16 vCPUs (Intel Xeon).", "r²SCAN+rVV10 single point of a slab in our DFT code, 3 runs (72 to 168 atoms): 108 to 563 s each on 16 vCPUs (Intel Xeon)."]}